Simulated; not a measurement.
{"series": "Adsorption of the hydrogen halides on β-Si₃N₄(0001) with 6.0 Si–H and 6.0 NH per nm²", "what_changes": "the halogen", "about": "These values are gathered from the members' own records, and the series may have further members that aren't given here. A pair of members is compared in the methods that have both. The methods disagree on it if two put it in opposite orders, each by more than any stated margin, and it's otherwise too close to tell if one is within that margin. Signs are counted likewise. A percentage is null where the mean size is within the margin. Agreement between methods doesn't show that they're right.", "quantities": [{"quantity": "adsorption energy, in eV", "methods_and_checks": ["Plane-wave PAW DFT, with one adsorbate in a periodic slab's cell. A learned potential proposed the poses, r²SCAN+rVV10 relaxed the best, and the other functionals took its lowest structure, which they relaxed again on metals and left as it was elsewhere, so another form may be lower in them. Each value is for the lowest structure found in which the adsorbate stays whole, counted from the clean slab and the free adsorbate, and is negative for binding. A member that reacted in every start, or in effect in its lowest structure, is missing. Reactions weren't searched for and no barrier was calculated, so a member with no remark on a lower product may be only metastable too. Members can also differ in their cell, as each one's coverage shows, and unlike surfaces in their slab's thickness and in how fully they're ended."], "members": [{"member": "HF", "note": "0.7 per nm²; hydrogen-bonded; its class is unchecked against measurements", "r²SCAN+rVV10": -0.52, "rev-vdW-DF2": -0.43, "RPBE-D3": -0.39, "HSE06-D3": -0.43, "ωB97M-V": -0.42}, {"member": "HCl", "note": "0.7 per nm²; hydrogen-bonded; its class is unchecked against measurements", "r²SCAN+rVV10": -0.34, "rev-vdW-DF2": -0.33, "RPBE-D3": -0.35, "HSE06-D3": -0.36, "ωB97M-V": -0.27}, {"member": "HBr", "note": "0.7 per nm²; hydrogen-bonded; the search also met a lower product of a reaction, at -0.66 eV in r²SCAN+rVV10; its class is unchecked against measurements", "r²SCAN+rVV10": -0.35, "rev-vdW-DF2": -0.33, "RPBE-D3": -0.36, "HSE06-D3": -0.38, "ωB97M-V": -0.25}], "agreement": {"margin": 0.05, "all methods": {"on_each_member's_sign": {"agree": 3, "disagree": 0}, "on_each_pair's_order": {"agree": 0, "disagree": 0, "too_close_to_tell": 3}}, "rev-vdW-DF2 against r²SCAN+rVV10": {"on_each_member's_sign": {"agree": 3, "disagree": 0}, "on_each_pair's_order": {"agree": 2, "disagree": 0, "too_close_to_tell": 1}, "mean_difference": 0.04, "mean_absolute_difference_as_percent_of_the_mean_size": 9.9, "mean_absolute_difference_in_changes_between_members_as_percent_of_their_mean_size": 44.4}, "RPBE-D3 against r²SCAN+rVV10": {"on_each_member's_sign": {"agree": 3, "disagree": 0}, "on_each_pair's_order": {"agree": 0, "disagree": 0, "too_close_to_tell": 3}, "mean_difference": 0.0367, "mean_absolute_difference_as_percent_of_the_mean_size": 12.4, "mean_absolute_difference_in_changes_between_members_as_percent_of_their_mean_size": 77.8}, "HSE06-D3 against r²SCAN+rVV10": {"on_each_member's_sign": {"agree": 3, "disagree": 0}, "on_each_pair's_order": {"agree": 1, "disagree": 0, "too_close_to_tell": 2}, "mean_difference": 0.0133, "mean_absolute_difference_as_percent_of_the_mean_size": 11.6, "mean_absolute_difference_in_changes_between_members_as_percent_of_their_mean_size": 66.7}, "ωB97M-V against r²SCAN+rVV10": {"on_each_member's_sign": {"agree": 3, "disagree": 0}, "on_each_pair's_order": {"agree": 2, "disagree": 0, "too_close_to_tell": 1}, "mean_difference": 0.09, "mean_absolute_difference_as_percent_of_the_mean_size": 22.3, "mean_absolute_difference_in_changes_between_members_as_percent_of_their_mean_size": 16.7}}}]}